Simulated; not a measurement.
{"material": "amorphous Si₃₈Al₃₄Y₂₈ oxynitride with 31% N", "family": "silicate, aluminate and oxynitride glasses", "design": {"Al": 34, "Mg": 0, "Sr": 0, "La": 0, "Y": 28, "Sc": 0, "Ta": 0, "Ti": 0, "nitrogen": 31}, "nominal_atomic_percent": {"Si": 15.43, "Al": 13.8, "Y": 11.37, "O": 40.99, "N": 18.41}, "method": "One small cell of this glass, which a learned potential quenched from the melt. r²SCAN in the DFT code relaxed the atoms without spin, in a cell whose volume the potential had set, and HSE06 was run on the result. A gap lies between a cell's highest filled and lowest empty levels at Γ, so tail and defect states count. The formation energy is from the elements' crystals and O₂ and N₂ molecules, with no correction. The quench is many orders of magnitude faster than any real melt's, and the glass has no hydrogen or pores, so a deposited film may be denser or lighter. This composition may crystallise, unmix or lose nitrogen when it is really melted.", "check_against_measurements": "None of these values has been checked against measurements.", "atoms_in_the_cell": {"Al": 11, "N": 14, "O": 33, "Si": 12, "Y": 9}, "shows_crystalline_order": false, "formation_energy_ev_per_atom": -2.653, "r2scan_gap_ev": 3.717, "hse06_gap_ev": 4.593, "relaxation": {"converged": true, "steps": 12, "energy_change_ev": -0.123, "largest_force_left_ev_per_angstrom": 0.025}, "structure_from_the_learned_potential": {"cubic_cell_side_angstrom": 9.967, "positions_angstrom": {"Al": [[4.66, 5.51, 4.689], [3.599, 9.427, 7.863], [8.575, 2.43, 5.745], [8.611, 8.37, 5.018], [2.798, 3.107, 8.303], [0.544, 3.31, 0.331], [1.477, 0.992, 6.283], [1.982, 4.859, 5.769], [6.589, 3.785, 6.855], [5.397, 4.114, 9.767], [4.99, 6.35, 7.405]], "N": [[6.691, 2.04, 6.047], [6.804, 3.694, 1.016], [5.811, 8.08, 0.669], [7.182, 4.351, 8.478], [1.074, 6.159, 1.876], [6.088, 4.794, 3.725], [8.832, 4.927, 3.11], [7.616, 6.845, 4.86], [2.032, 9.223, 6.893], [3.157, 7.429, 0.791], [4.806, 7.146, 5.603], [8.972, 2.14, 3.992], [7.01, 9.255, 5.657], [9.328, 4.971, 0.238]], "O": [[9.127, 9.36, 3.747], [9.773, 1.506, 6.732], [5.579, 2.201, 2.964], [8.024, 4.259, 5.695], [4.794, 5.77, 9.229], [3.352, 6.421, 3.358], [4.767, 0.22, 6.764], [7.297, 9.839, 1.656], [1.543, 1.999, 9.209], [8.285, 7.138, 1.702], [1.771, 6.697, 5.807], [2.154, 4.05, 0.228], [3.405, 0.127, 9.473], [1.974, 8.602, 2.981], [3.389, 4.216, 4.747], [0.73, 0.081, 0.594], [4.482, 4.199, 1.582], [4.744, 9.884, 3.733], [6.619, 7.13, 7.393], [2.735, 2.097, 6.819], [7.099, 0.473, 8.227], [8.993, 2.492, 9.752], [4.453, 3.042, 8.809], [4.131, 7.78, 8.314], [5.211, 4.807, 6.49], [2.163, 4.615, 7.519], [2.797, 1.29, 1.67], [0.647, 3.038, 2.148], [0.899, 4.063, 4.596], [0.68, 7.096, 8.243], [8.365, 8.396, 9.517], [9.537, 8.221, 6.458], [2.13, 0.888, 4.627]], "Si": [[2.354, 7.208, 2.248], [6.427, 0.489, 6.784], [5.856, 3.733, 2.394], [9.74, 3.537, 3.506], [1.089, 7.805, 6.829], [6.418, 7.634, 5.788], [9.361, 5.888, 1.764], [7.451, 8.356, 0.921], [4.571, 7.313, 9.913], [7.636, 5.253, 4.308], [8.008, 3.837, 9.853], [2.138, 0.825, 0.257]], "Y": [[9.142, 0.451, 8.83], [1.968, 6.004, 9.486], [0.756, 0.537, 2.903], [2.546, 4.316, 2.514], [4.176, 1.94, 5.052], [4.821, 0.136, 1.594], [3.284, 8.587, 4.74], [8.461, 6.521, 8.378], [7.241, 0.699, 3.692]]}}, "structure_relaxed_by_dft": {"cubic_cell_side_angstrom": 9.967, "positions_angstrom": {"Al": [[4.682, 5.497, 4.71], [3.599, 9.402, 7.843], [8.571, 2.399, 5.735], [8.621, 8.351, 4.982], [2.789, 3.097, 8.29], [0.538, 3.314, 0.361], [1.488, 0.989, 6.273], [1.972, 4.851, 5.777], [6.633, 3.787, 6.848], [5.182, 4.125, 9.933], [5.007, 6.334, 7.43]], "N": [[6.685, 2.019, 6.038], [6.741, 3.787, 0.944], [5.781, 8.132, 0.663], [7.431, 4.388, 8.339], [1.036, 6.219, 1.933], [6.092, 4.793, 3.734], [8.811, 4.903, 3.101], [7.628, 6.823, 4.878], [2.06, 9.208, 6.836], [3.134, 7.372, 0.795], [4.817, 7.13, 5.616], [8.998, 2.102, 3.994], [7.027, 9.239, 5.646], [9.338, 5.003, 0.266]], "O": [[9.137, 9.321, 3.698], [9.768, 1.479, 6.739], [5.652, 2.202, 2.941], [8.046, 4.216, 5.637], [4.838, 5.765, 9.254], [3.326, 6.444, 3.375], [4.775, 0.191, 6.741], [7.31, 9.847, 1.627], [1.534, 2.019, 9.208], [8.222, 7.142, 1.747], [1.757, 6.672, 5.785], [2.148, 4.062, 0.302], [3.389, 0.127, 9.437], [2.018, 8.649, 2.984], [3.404, 4.218, 4.77], [0.737, 0.08, 0.585], [4.443, 4.166, 1.671], [4.791, 9.926, 3.715], [6.613, 7.152, 7.4], [2.758, 2.08, 6.817], [7.069, 0.465, 8.236], [8.97, 2.503, 9.821], [4.415, 3.026, 8.876], [4.111, 7.752, 8.311], [5.235, 4.79, 6.511], [2.123, 4.588, 7.529], [2.805, 1.266, 1.645], [0.639, 3.036, 2.167], [0.916, 4.06, 4.567], [0.681, 7.084, 8.183], [8.374, 8.385, 9.532], [9.56, 8.249, 6.41], [2.165, 0.91, 4.618]], "Si": [[2.346, 7.24, 2.268], [6.435, 0.469, 6.777], [5.883, 3.748, 2.404], [9.725, 3.52, 3.512], [1.098, 7.796, 6.789], [6.429, 7.624, 5.797], [9.327, 5.913, 1.782], [7.431, 8.352, 0.912], [4.556, 7.312, 9.923], [7.636, 5.239, 4.305], [8.009, 3.887, 9.819], [2.134, 0.83, 0.235]], "Y": [[9.097, 0.475, 8.86], [1.823, 6.007, 9.57], [0.77, 0.549, 2.896], [2.488, 4.365, 2.571], [4.211, 1.931, 5.056], [4.861, 0.219, 1.541], [3.339, 8.597, 4.719], [8.481, 6.512, 8.297], [7.243, 0.656, 3.68]]}}, "run_times": ["a learned potential's quench at 7 K/ps in LAMMPS, 4 melts to a run, 4 runs (399 atoms): 2,455 to 4,238 s each on 4 vCPUs (AMD EPYC).", "a learned potential's quench of 6 small cells in LAMMPS (79 atoms): 306 s on 4 vCPUs (AMD EPYC).", "r²SCAN relaxation, 6 runs (79 to 81 atoms): 22 to 83 s each on 16 vCPUs (Intel Xeon).", "r²SCAN single point, 6 runs (79 to 81 atoms): 6 to 13 s each on 16 vCPUs (Intel Xeon).", "HSE06 single point, 6 runs (79 to 81 atoms): 18 to 31 s each on 16 vCPUs (Intel Xeon)."]}